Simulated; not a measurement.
{"material": "I4₁/amd Zr₉S₂(001) on P4₂/mnm SnO₂(100)", "family": "metals on semiconductors and insulators", "design": {"substrate": "SnO2", "film": "Zr9S2", "fit": 1}, "method": "One abrupt interface between two stoichiometric slabs in vacuum, at 0 K, with the film strained to the substrate. Indices are on the axes of each space group's standard setting. Each crystal was relaxed beforehand in r²SCAN+rVV10 in VASP. The learned potential PET-MAD ranked its faces and endings, and with D3 chose the arrangement, and but for magnetic metals and some other magnets set the film's thinning and inner displacements and each slab's far face, which DFT holds as they are. r²SCAN+rVV10 in our DFT code (PAW, 480 eV, dipole correction) relaxed up to 6 Å on each side of the interface, and the same atoms of each slab alone, for up to three pairs of endings. The values are those of the pair with the highest work of separation less the cost of its two cuts, which is the potential's less what the bare slabs gain in DFT. Band edges are those of the unstrained bulk crystals in HSE06, plus any spin–orbit shift from r²SCAN in VASP, lined up by the atoms' potentials in each slab's middle, and followed to the interface along any field there.", "check_against_measurements": {"summary": "The barriers were compared with published measurements on 249 pairs, whatever face was measured and with a pair's two barriers related by its measured gap, and were 0.45 eV off for electrons and 0.53 for holes (root mean square), with the largest misses on wide gaps. Their differences between two substrates under one metal beat predicting none, though for electrons only narrowly without the gaps of over 5 eV, but those between two metals on one substrate didn't: they were 0.44 eV off against 0.38, though 70% of those measured at 0.2 eV or more had the right sign. The works were compared with those of 62 pairs, mostly from liquid drops on ceramics or glass and then raised by 28% (the median by which the solid metals' calculated surface energies exceed their liquids' measured surface tensions), and were 0.76 J/m² too high on average, most of all on nitrides, SiC and diamond, and their differences were worse than predicting none (1.04 against 0.54 J/m²). The dipole is unchecked. Where two metals' barriers were calculated to differ by 0.65 eV or more, the measured difference was typically a third of that, so a ranking of metals is the calculation's, and may not hold in real contacts. The 25 electron barriers that were calculated at 0.6 eV or less, with 1.5 eV or more for holes, were 0.5 eV too low on average. About a fifth of the library was added after this comparison: most of its magnets, ordered alloys and semimetals, every crystal of over 24 atoms, and those with Pr, Nd or a noble gas. Eleven electron barriers with those metals, seven of them Cr's, were then 0.77 eV off, or 0.43 without Cr on BN, which was 2.2 eV too low. Three more were stopped unfinished.", "properties": {"electron barrier": {"bar": "missed, with an error in a change of substrate of 0.63 eV, against a bar of 0.40 and 1.31 for predicting no change", "least_change_taken_as_resolved": "0.65 eV"}, "hole barrier": {"bar": "missed, with an error in a change of substrate of 0.80 eV, against a bar of 0.40 and 1.71 for predicting no change", "least_change_taken_as_resolved": "0.8 eV"}}, "failed": {"a barrier's change between two metals on one substrate": "an error of 0.44 eV, against a bar of 0.40 and 0.38 for predicting no change", "work of separation": "an error in a change of 1.04 J/m², against a bar of 0.45 and 0.54 for predicting no change"}}, "known_limit": "Against measurements of liquid metals on crystals with a gap, this method's works of separation did worse than predicting no change. They are those of ideal, clean faces, and can be many times the measured ones, above all on diamond, SiC and nitrides.", "warnings": ["Only those faces of Zr₉S₂ that have small cells were tried, so it may have one of lower energy.", "Nothing tests how far the two crystals would react in time, or whether this interface could be grown. Other faces, endings or oxygen contents can give very different values."], "caution": "Some of these results are doubtful; see the notes after them.", "substrate": {"formula": "SnO2", "space_group": "P4_2/mnm", "lattice_lengths_A": [4.752, 4.752, 3.205], "face": "(100)", "cells_in_the_ending": 1, "outer_planes_before_relaxing": "O, Sn at 0.9 Å, O at 1.8 Å, O at 2.4 Å", "on_the_relaxed_bare_face": "each element's outermost atom lies at a depth of 0.0 Å for O and 1.0 Å for Sn", "hse06_gap_eV": 2.85, "r2scan_rvv10_gap_without_spin_orbit_coupling_eV": 1.75, "spin_orbit_coupling_included": true, "bare_ionisation_energy_eV": 9.28, "bare_electron_affinity_eV": 6.43}, "film": {"formula": "Zr9S2", "space_group": "I4_1/amd", "lattice_lengths_A": [9.785, 9.785, 19.189], "face": "(001)", "cells_in_the_ending": 1, "outer_planes_before_relaxing": "Zr₂, Zr₅ at 0.9 Å, Zr at 1.2 Å, Zr₂ at 2.0 Å", "on_the_relaxed_bare_face": "each element's outermost atom lies at a depth of 0.0 Å for Zr and 3.3 Å for S", "note": "The lattice lengths are the unstrained crystal's, and the bare levels the strained film's.", "bare_work_function_eV": 3.67}, "fit": "1 cell of Zr₉S₂(001) on 6 of SnO₂(100), with [010] along [010], in 91.4 Å² and 210 atoms; the film is strained by −1.7% and −2.9% in the plane and +1.9% along its normal", "values": {"electron_barrier_eV": -0.54, "hole_barrier_eV": 3.39, "work_of_separation_J_per_m2": 4.73, "shortest_distance_across_A": 2.02, "interface_dipole_eV": -2.22}, "standard_errors": {"electron_barrier_eV": 0.54, "hole_barrier_eV": 0.54, "interface_dipole_eV": 0.54}, "definitions": {"electron_barrier_eV": "The substrate's conduction edge less the Fermi level.", "hole_barrier_eV": "The Fermi level less the substrate's valence edge.", "work_of_separation_J_per_m2": "The energy to part the interface into two relaxed slabs, with the film still strained.", "shortest_distance_across_A": "The shortest distance between an atom of the substrate and one of the film.", "interface_dipole_eV": "How far joining raises the film's levels against the substrate's, from where a common vacuum level puts them.", "standard_errors": "Rough allowances for tied endings, a field in a slab, charge in r²SCAN's bands or a semimetal's gap on the k-mesh. They aren't statistical, and leave out the method's own error."}, "search": ["the learned potential PET-MAD, with D3's dispersion, relaxed 32 placings of 2 pairs of endings, and has a work of separation of 4.78 J/m² for this one", "SnO₂ ends, before relaxing and in one cell of its face, in O, Sn at 0.9 Å, O at 1.8 Å, O at 2.4 Å", "Zr₉S₂ ends, before relaxing and in one cell of its face, in Zr₂, Zr₅ at 0.9 Å, Zr at 1.2 Å, Zr₂ at 2.0 Å"], "other_endings": ["in the same DFT with Zr₉S₂ ending in Zr₂, Zr₂ at 0.7 Å, S₄ at 1.1 Å, Zr₂ at 1.4 Å, which ranks 1.45 J/m² behind: electron barrier −0.56 eV, hole barrier 3.41 eV, dipole −2.24 eV and work of separation 3.27 J/m², with a bare work function of 3.63 eV for Zr₉S₂ and Zr–O nearest across (its joined cell's furthest atom, of O, moved 2.93 Å; less sure, for charge in r²SCAN's own bands, a negative barrier, a rearranged joined cell and the start of a reaction or of mixing)"], "bonding": "shortest distance across 2.02 Å (Zr–O, the film's atom first); contacts within 1.17 times their covalent radii and 0.7 Å of both atoms' shortest: Zr–O 21.9 per nm² at 2.02–2.48 Å", "structure": {"cell_A": [[0.0, 9.504, 0.0], [-9.614, 0.0, 0.0], [0.0, 0.0, 48.0]], "symbols": "O Sn O O Sn O O Sn O O Sn O O Sn O O Sn O O Sn O O Sn O O Sn O O Sn O O Sn O O Sn O O Sn O O Sn O O Sn O O Sn O O Sn O O Sn O O Sn O O Sn O O Sn O O Sn O O Sn O O Sn O O Sn O O Sn O O Sn O O Sn O O Sn O O Sn O O Sn O O Sn O O Sn O O Sn O O Sn O O Sn O O Sn O O Sn O O Sn O O Sn O O Sn O O Sn O O Sn O O Sn O O Sn O O Sn O O Sn O O Sn O Zr Zr Zr Zr S S S S Zr Zr Zr Zr Zr Zr Zr Zr Zr Zr Zr Zr Zr Zr Zr Zr Zr Zr S S S S Zr Zr Zr Zr Zr Zr Zr Zr Zr Zr Zr Zr Zr Zr Zr Zr Zr Zr S S S S Zr Zr Zr Zr Zr Zr Zr Zr Zr Zr Zr Zr Zr Zr", "substrate_atoms": 144, "positions_from_the_learned_potential_A": [[-6.41, 1.73, 7.18], [-4.81, 2.32, 8.22], [-6.41, 3.43, 9.08], [-4.81, 0.97, 9.74], [-6.41, 0.01, 10.62], [-4.81, 3.82, 11.53], [-6.41, 1.45, 12.08], [-4.81, 2.38, 12.99], [-6.41, 3.3, 13.92], [-4.81, 0.92, 14.44], [-6.41, 0.0, 15.37], [-4.81, 3.83, 16.29], [-6.41, 1.45, 16.82], [-4.81, 2.38, 17.74], [-6.41, 3.3, 18.67], [-4.81, 0.92, 19.2], [-6.41, 0.0, 20.12], [-4.81, 3.86, 21.09], [-6.4, 1.44, 21.63], [-4.8, 2.4, 22.5], [-6.41, 3.28, 23.49], [-4.81, 0.98, 24.08], [-6.42, 0.01, 24.88], [-4.83, 2.58, 27.53], [-6.41, 6.48, 7.18], [-4.81, 7.07, 8.22], [-6.41, 8.18, 9.08], [-4.81, 5.72, 9.74], [-6.41, 4.76, 10.62], [-4.81, 8.57, 11.53], [-6.41, 6.2, 12.08], [-4.81, 7.13, 12.99], [-6.41, 8.05, 13.92], [-4.81, 5.68, 14.44], [-6.41, 4.75, 15.37], [-4.81, 8.58, 16.29], [-6.41, 6.2, 16.82], [-4.81, 7.13, 17.74], [-6.41, 8.05, 18.67], [-4.81, 5.68, 19.2], [-6.41, 4.75, 20.12], [-4.81, 8.61, 21.09], [-6.41, 6.2, 21.6], [-4.8, 7.12, 22.48], [-6.4, 8.02, 23.49], [-4.79, 5.68, 23.97], [-6.42, 4.8, 24.88], [-4.68, 6.64, 26.99], [-3.21, 1.73, 7.18], [-1.6, 2.32, 8.22], [-3.2, 3.43, 9.08], [-1.6, 0.97, 9.74], [-3.21, 0.01, 10.62], [-1.6, 3.82, 11.53], [-3.2, 1.45, 12.08], [-1.6, 2.38, 12.99], [-3.2, 3.3, 13.92], [-1.6, 0.92, 14.44], [-3.2, 0.0, 15.37], [-1.6, 3.83, 16.29], [-3.2, 1.45, 16.82], [-1.6, 2.38, 17.74], [-3.2, 3.3, 18.67], [-1.6, 0.92, 19.2], [-3.2, 0.0, 20.12], [-1.61, 3.86, 21.07], [-3.21, 1.44, 21.63], [-1.6, 2.41, 22.48], [-3.2, 3.28, 23.5], [-1.59, 0.99, 24.01], [-3.2, 0.01, 24.87], [-1.31, 1.36, 27.88], [-3.21, 6.48, 7.18], [-1.6, 7.07, 8.22], [-3.2, 8.18, 9.08], [-1.6, 5.72, 9.74], [-3.21, 4.76, 10.62], [-1.6, 8.57, 11.53], [-3.2, 6.2, 12.08], [-1.6, 7.13, 12.99], [-3.2, 8.05, 13.92], [-1.6, 5.68, 14.44], [-3.2, 4.75, 15.37], [-1.6, 8.58, 16.29], [-3.2, 6.2, 16.82], [-1.6, 7.13, 17.74], [-3.2, 8.05, 18.67], [-1.6, 5.68, 19.2], [-3.2, 4.75, 20.12], [-1.61, 8.6, 21.09], [-3.2, 6.2, 21.6], [-1.6, 7.1, 22.49], [-3.21, 8.03, 23.48], [-1.58, 5.72, 24.04], [-3.18, 4.77, 24.94], [-1.38, 6.72, 27.31], [-0.0, 1.73, 7.18], [-8.01, 2.32, 8.22], [-9.61, 3.43, 9.08], [-8.01, 0.97, 9.74], [-0.0, 0.01, 10.62], [-8.01, 3.82, 11.53], [-9.61, 1.45, 12.08], [-8.01, 2.38, 12.99], [0.0, 3.3, 13.92], [-8.01, 0.92, 14.44], [0.0, 0.0, 15.37], [-8.01, 3.83, 16.29], [0.0, 1.45, 16.82], [-8.01, 2.38, 17.74], [0.0, 3.3, 18.67], [-8.01, 0.92, 19.2], [0.0, 0.0, 20.12], [-8.01, 3.86, 21.08], [-0.0, 1.44, 21.61], [-8.02, 2.4, 22.47], [-9.61, 3.29, 23.44], [-8.02, 0.99, 24.01], [-9.61, 0.0, 24.8], [-8.34, 1.38, 27.87], [-0.0, 6.48, 7.18], [-8.01, 7.07, 8.22], [-9.61, 8.18, 9.08], [-8.01, 5.72, 9.74], [-0.0, 4.76, 10.62], [-8.01, 8.57, 11.53], [-9.61, 6.2, 12.08], [-8.01, 7.13, 12.99], [0.0, 8.05, 13.92], [-8.01, 5.68, 14.44], [0.0, 4.75, 15.37], [-8.01, 8.58, 16.29], [0.0, 6.2, 16.82], [-8.01, 7.13, 17.74], [0.0, 8.05, 18.67], [-8.01, 5.68, 19.2], [0.0, 4.75, 20.12], [-8.01, 8.6, 21.09], [-0.0, 6.2, 21.59], [-8.01, 7.11, 22.48], [-9.61, 8.03, 23.43], [-8.04, 5.71, 24.0], [-9.61, 4.71, 25.0], [-8.35, 6.69, 27.23], [-1.31, 8.2, 40.82], [-8.19, 8.19, 40.81], [-9.56, 5.32, 40.54], [-9.56, 1.58, 40.54], [-2.52, 0.96, 40.57], [-2.52, 5.93, 40.58], [-6.98, 5.93, 40.58], [-6.98, 0.96, 40.57], [-7.15, 3.45, 39.91], [-2.35, 3.44, 39.91], [-4.75, 1.65, 39.26], [-4.75, 5.24, 39.26], [-3.39, 8.19, 38.91], [-6.11, 8.19, 38.92], [-9.56, 8.19, 38.08], [-1.75, 5.86, 37.99], [-7.75, 5.86, 37.98], [-7.75, 1.02, 37.98], [-1.75, 1.03, 37.98], [-9.56, 3.44, 38.0], [-6.15, 3.44, 36.96], [-3.35, 3.44, 36.96], [-4.75, 0.32, 36.6], [-4.75, 6.56, 36.6], [-2.06, 8.19, 35.85], [-7.44, 8.19, 35.85], [-6.95, 1.27, 35.5], [-6.94, 5.61, 35.5], [-2.55, 5.61, 35.5], [-2.55, 1.27, 35.5], [-9.56, 6.1, 35.16], [-9.56, 0.78, 35.16], [-7.9, 3.44, 34.38], [-1.6, 3.44, 34.38], [-4.75, 2.02, 34.07], [-4.75, 4.86, 34.07], [-4.75, 8.19, 33.27], [-2.34, 6.5, 33.05], [-2.35, 0.38, 33.05], [-7.15, 0.39, 33.06], [-7.15, 6.5, 33.06], [-9.55, 8.19, 32.84], [-9.51, 4.95, 31.9], [-9.59, 2.06, 32.03], [-6.52, 3.46, 31.82], [-3.1, 3.55, 31.69], [-4.79, 0.83, 31.02], [-4.72, 6.23, 30.93], [-7.25, 5.54, 30.3], [-7.4, 1.28, 30.68], [-2.19, 1.33, 30.7], [-2.05, 5.69, 30.5], [-2.59, 8.28, 30.32], [-6.96, 8.22, 30.28], [-9.57, 6.56, 28.96], [-0.0, 0.44, 29.38], [-8.29, 3.31, 29.12], [-1.29, 3.39, 29.22], [-5.22, 3.84, 29.16], [-6.33, 1.39, 28.26], [-3.28, 1.55, 28.35], [-3.08, 5.87, 28.03], [-6.49, 6.02, 27.76], [-4.74, 8.44, 28.05], [-1.62, 8.72, 27.24], [-8.01, 8.69, 27.21]], "relaxed_positions_A": [[-6.41, 1.73, 7.18], [-4.81, 2.32, 8.22], [-6.41, 3.43, 9.08], [-4.81, 0.97, 9.74], [-6.41, 0.01, 10.62], [-4.81, 3.82, 11.53], [-6.41, 1.45, 12.08], [-4.81, 2.38, 12.99], [-6.41, 3.3, 13.92], [-4.81, 0.92, 14.44], [-6.41, 0.0, 15.37], [-4.81, 3.83, 16.29], [-6.41, 1.45, 16.82], [-4.81, 2.38, 17.74], [-6.41, 3.3, 18.67], [-4.81, 0.92, 19.2], [-6.41, 0.0, 20.12], [-4.81, 3.83, 21.06], [-6.4, 1.44, 21.6], [-4.81, 2.37, 22.51], [-6.4, 3.3, 23.46], [-4.81, 0.95, 24.08], [-6.45, -0.01, 24.94], [-4.84, 2.6, 27.57], [-6.41, 6.48, 7.18], [-4.81, 7.07, 8.22], [-6.41, 8.18, 9.08], [-4.81, 5.72, 9.74], [-6.41, 4.76, 10.62], [-4.81, 8.57, 11.53], [-6.41, 6.2, 12.08], [-4.81, 7.13, 12.99], [-6.41, 8.05, 13.92], [-4.81, 5.68, 14.44], [-6.41, 4.75, 15.37], [-4.81, 8.58, 16.29], [-6.41, 6.2, 16.82], [-4.81, 7.13, 17.74], [-6.41, 8.05, 18.67], [-4.81, 5.68, 19.2], [-6.41, 4.75, 20.12], [-4.81, 8.58, 21.06], [-6.41, 6.19, 21.6], [-4.8, 7.12, 22.49], [-6.39, 8.05, 23.45], [-4.79, 5.7, 23.99], [-6.41, 4.78, 24.89], [-4.68, 6.46, 27.08], [-3.21, 1.73, 7.18], [-1.6, 2.32, 8.22], [-3.2, 3.43, 9.08], [-1.6, 0.97, 9.74], [-3.21, 0.01, 10.62], [-1.6, 3.82, 11.53], [-3.2, 1.45, 12.08], [-1.6, 2.38, 12.99], [-3.2, 3.3, 13.92], [-1.6, 0.92, 14.44], [-3.2, 0.0, 15.37], [-1.6, 3.83, 16.29], [-3.2, 1.45, 16.82], [-1.6, 2.38, 17.74], [-3.2, 3.3, 18.67], [-1.6, 0.92, 19.2], [-3.2, 0.0, 20.12], [-1.61, 3.84, 21.04], [-3.21, 1.44, 21.61], [-1.6, 2.4, 22.48], [-3.21, 3.3, 23.45], [-1.59, 1.03, 24.0], [-3.17, -0.0, 24.91], [-1.34, 1.27, 27.95], [-3.21, 6.48, 7.18], [-1.6, 7.07, 8.22], [-3.2, 8.18, 9.08], [-1.6, 5.72, 9.74], [-3.21, 4.76, 10.62], [-1.6, 8.57, 11.53], [-3.2, 6.2, 12.08], [-1.6, 7.13, 12.99], [-3.2, 8.05, 13.92], [-1.6, 5.68, 14.44], [-3.2, 4.75, 15.37], [-1.6, 8.58, 16.29], [-3.2, 6.2, 16.82], [-1.6, 7.13, 17.74], [-3.2, 8.05, 18.67], [-1.6, 5.68, 19.2], [-3.2, 4.75, 20.12], [-1.61, 8.58, 21.06], [-3.2, 6.19, 21.59], [-1.6, 7.11, 22.49], [-3.21, 8.06, 23.44], [-1.6, 5.74, 24.03], [-3.19, 4.76, 24.94], [-1.41, 6.67, 27.34], [-0.0, 1.73, 7.18], [-8.01, 2.32, 8.22], [-9.61, 3.43, 9.08], [-8.01, 0.97, 9.74], [-0.0, 0.01, 10.62], [-8.01, 3.82, 11.53], [-9.61, 1.45, 12.08], [-8.01, 2.38, 12.99], [0.0, 3.3, 13.92], [-8.01, 0.92, 14.44], [0.0, 0.0, 15.37], [-8.01, 3.83, 16.29], [0.0, 1.45, 16.82], [-8.01, 2.38, 17.74], [0.0, 3.3, 18.67], [-8.01, 0.92, 19.2], [0.0, 0.0, 20.12], [-8.01, 3.84, 21.04], [-0.0, 1.45, 21.57], [-8.02, 2.4, 22.48], [-9.62, 3.35, 23.39], [-8.02, 1.03, 23.99], [-9.61, 0.01, 24.84], [-8.33, 1.24, 27.98], [-0.0, 6.48, 7.18], [-8.01, 7.07, 8.22], [-9.61, 8.18, 9.08], [-8.01, 5.72, 9.74], [-0.0, 4.76, 10.62], [-8.01, 8.57, 11.53], [-9.61, 6.2, 12.08], [-8.01, 7.13, 12.99], [0.0, 8.05, 13.92], [-8.01, 5.68, 14.44], [0.0, 4.75, 15.37], [-8.01, 8.58, 16.29], [0.0, 6.2, 16.82], [-8.01, 7.13, 17.74], [0.0, 8.05, 18.67], [-8.01, 5.68, 19.2], [0.0, 4.75, 20.12], [-8.01, 8.59, 21.06], [0.0, 6.19, 21.59], [-8.01, 7.12, 22.49], [-9.62, 8.06, 23.41], [-8.02, 5.73, 24.0], [-9.61, 4.73, 24.98], [-8.37, 6.61, 27.26], [-1.33, 8.13, 40.93], [-8.21, 8.13, 40.92], [-9.57, 5.26, 40.65], [-9.58, 1.52, 40.65], [-2.54, 0.9, 40.68], [-2.54, 5.87, 40.69], [-7.0, 5.87, 40.69], [-7.0, 0.9, 40.68], [-7.17, 3.38, 40.02], [-2.36, 3.38, 40.02], [-4.77, 1.59, 39.37], [-4.77, 5.18, 39.37], [-3.41, 8.13, 39.02], [-6.12, 8.13, 39.03], [-9.57, 8.13, 38.19], [-1.76, 5.8, 38.1], [-7.77, 5.8, 38.1], [-7.77, 0.96, 38.09], [-1.76, 0.97, 38.09], [-9.57, 3.38, 38.11], [-6.17, 3.38, 37.07], [-3.37, 3.38, 37.07], [-4.77, 0.26, 36.71], [-4.77, 6.5, 36.71], [-2.08, 8.13, 35.96], [-7.45, 8.13, 35.96], [-6.96, 1.21, 35.61], [-6.96, 5.55, 35.61], [-2.57, 5.55, 35.61], [-2.57, 1.21, 35.61], [-9.57, 6.04, 35.27], [-9.57, 0.72, 35.27], [-7.92, 3.38, 34.49], [-1.62, 3.38, 34.49], [-4.77, 1.96, 34.18], [-4.77, 4.8, 34.18], [-4.76, 8.13, 33.38], [-2.36, 6.44, 33.16], [-2.36, 0.32, 33.17], [-7.17, 0.32, 33.17], [-7.17, 6.44, 33.17], [-9.57, 8.13, 32.95], [-9.5, 4.93, 32.01], [-9.62, 2.02, 32.11], [-6.54, 3.36, 31.9], [-3.13, 3.49, 31.78], [-4.81, 0.71, 31.1], [-4.73, 6.19, 31.02], [-7.25, 5.46, 30.4], [-7.43, 1.18, 30.78], [-2.24, 1.27, 30.78], [-2.04, 5.62, 30.62], [-2.57, 8.19, 30.44], [-7.02, 8.12, 30.43], [-9.58, 6.36, 28.95], [-0.03, 0.38, 29.51], [-8.26, 3.21, 29.24], [-1.3, 3.34, 29.33], [-5.24, 3.82, 29.21], [-6.29, 1.33, 28.33], [-3.32, 1.51, 28.42], [-3.05, 5.83, 28.18], [-6.5, 6.01, 27.84], [-4.75, 8.39, 28.23], [-1.63, 8.67, 27.32], [-8.02, 8.65, 27.28]], "largest_force_eV_per_A": 0.028}, "notes_on_the_results": {"warnings": ["The Fermi level has reached r²SCAN's own conduction band, whose carriers hold it back, so the barriers are less sure. The edges are read just behind the relaxed atoms.", "A negative barrier's size isn't reliable, since the edges were corrected after the charge had settled, and the k-mesh misses the band's extremum. It means that there is little or no barrier, and that the other is about the gap.", "The joined cell has rearranged, moving an atom of O in SnO₂ by 3.4 Å, and another search could end elsewhere.", "The crystals have begun to react or mix, and the values include that. These atoms have lost at least half of their shortest bonds to their own crystal, and are bonded to the other: 6 O of SnO₂ (from Sn to Zr)."]}, "run_times": ["structure search with the learned potential PET-MAD and D3 (210 atoms): 667 s on 16 vCPUs (AMD EPYC).", "r²SCAN+rVV10 potentials and edges of a bulk crystal in our DFT code (6 atoms): 6 s on 16 vCPUs (Intel Xeon).", "HSE06 band edges of a bulk crystal in our DFT code (6 atoms): 5 s on 16 vCPUs (AMD EPYC).", "r²SCAN+rVV10 relaxation of a slab in our DFT code, 5 runs (66 to 210 atoms): 56 to 612 s each on 16 vCPUs (AMD EPYC).", "r²SCAN+rVV10 single point of a slab in our DFT code, 2 runs (210 atoms): 321 to 338 s each on 60 vCPUs (Intel Xeon).", "r²SCAN+rVV10 single point of a slab in our DFT code, 3 runs (66 to 144 atoms): 78 to 161 s each on 16 vCPUs (AMD EPYC, Intel Xeon)."]}